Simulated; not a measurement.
{"title": "O dissolved in Ni₂Si, between its sites and at its vacancies", "series": ["Light impurities in Ni₂Si, at Ni vacancies", "Light impurities in Ni₂Si, at Si vacancies", "Light impurities in Ni₂Si, between the sites", "O in silicides, at vacancies", "O in silicides, between the sites"], "method": "Plane-wave PAW DFT in VASP 6.6.1, in a neutral periodic cell of the ideal crystal, of fixed size, with no spin–orbit coupling. The supercells have no spin, though PBEsol tested the guest's main structures for a moment. The learned potentials PET-MAD-S 1.6 and PET-OMAD-S 1.0 proposed structures and shaped the optimiser's steps, and give none of the values. r²SCAN relaxed them with quicker settings: a coarse 2×2×2 k-mesh, a smearing of 0.2 eV, a cutoff of 400 eV, and softer PAW datasets, some with fewer semicore shells. Those also gave the guest's force constants, by central differences with the host held still. Its final energies are single points at 500 eV, with the recommended or harder datasets, on a 6×6×5 mesh in the coarse mesh's density (Harris's energy), extrapolated from a smearing of 0.1 eV to none. For those each structure was given any symmetry that it had within 0.1 Å, and stretched to those datasets' lattice, which was relaxed at 800 eV. r²SCAN+rVV10, PBEsol and RPBE gave single points at those structures on the coarse mesh, stretched to each one's own lattice (for r²SCAN+rVV10 only to first order, by the pressure), and take r²SCAN's correction for the mesh and its force constants. Each relaxed its own gases and elements.", "search": "Each potential relaxed the guest from starts all over the crystal and within 2.8 Å of each vacancy, and shook the lowest forms. Forms with a neighbour of another element in the vacancy, and the guest at that neighbour's site, were also sought. r²SCAN screened the unlike low ones by single points, and relaxed the likeliest. A lower form can be missed, and the guest meets no other defect or guest. Twenty random cases were searched again, harder and from another seed but with the same potentials. They gave no lower interstitial, and one trap that was 0.04 eV lower. ", "definitions": "A solution energy is that of putting one guest atom in the crystal, in the lowest form found, and is positive where that costs energy. It's static unless it has the zero-point energies, of the guest and the gas alone. At a vacancy the guest may take the empty site or lie beside it, and the removed atom joins its own pure element (face-centred cubic Ni; diamond-cubic Si), so those energies are lower in a crystal that is poor in that element, and the sites are not for one equilibrium. A binding energy is that gained when an interstitial guest meets a vacancy that is already there. A solubility is the guests per host atom in equilibrium with 1 bar of each named gas, for an ideal gas and guests that don't meet. Above about −2 it only says how far the guest's activity must fall for the solution to be dilute, and any compound that the guest forms with the host would cap it. Values at a temperature count the guest's own harmonic vibrations and its equivalent places, but not the host's vibrations, expansion, melting or changes of phase, which can be worth a decade or two. A relaxation volume is the defect's swelling of the crystal at a fixed shape: the rise in the cell's pressure times its volume, over the bulk modulus for an even scaling of the perfect crystal. A free crystal's can differ much where the crystal is anisotropic or its atoms shift under pressure, and a small one even in sign. The strain energy is roughly what the even swelling would release, and hasn't been taken off.", "known_errors": "We found no sound measurement for this sort of guest and host, so these values are unchecked. In tests, a still finer mesh moved solution and binding energies by up to 0.07 eV (6%) in eight cases, harder datasets at 600 eV by up to 0.04 eV (1%) in six, and a self-consistent density moved five solution energies by up to 0.03 eV (1%). Seventeen metals' vacancies were within 3% of a second program's. The fine mesh's own correction can be 0.6 eV (20 to 60%), so the other methods, which borrow it, aren't wholly independent. The cell's size wasn't tested. Relaxation volumes come from the coarse mesh, and were up to 12% off for five interstitials, and probably about 20% for copper's vacancy, though one doubtful test gave 50%.", "host": {"name": "Ni₂Si", "structure": "Co₂Si type", "space_group": "Pnma (62)", "r²SCAN lattice constants, Å": [4.942, 3.697, 7.008], "r²SCAN bulk modulus, under a uniform stretch with no relaxation, GPa": 226, "supercell": "96 sites, about 10 Å or more from their images", "formation energy, eV per atom": {"r²SCAN": -0.54, "r²SCAN+rVV10": -0.55, "PBEsol": -0.63, "RPBE": -0.52}, "r²SCAN mean Bader charges, e": {"Ni": -0.29, "Si": 0.57}}, "forms": {"as an interstitial": {"solution energy, eV": {"from O₂ gas": {"static": {"r²SCAN": 0.07, "r²SCAN+rVV10": -0.01, "PBEsol": 0.09, "RPBE": 0.45}, "with zero-point energies": {"r²SCAN": 0.09, "r²SCAN+rVV10": 0.0, "PBEsol": 0.11, "RPBE": 0.47}}, "from H₂O, leaving H₂": {"static": {"r²SCAN": 2.56, "r²SCAN+rVV10": 2.47, "PBEsol": 2.73, "RPBE": 2.81}, "with zero-point energies": {"r²SCAN": 2.32, "r²SCAN+rVV10": 2.24, "PBEsol": 2.5, "RPBE": 2.59}}}, "agreement": "r²SCAN, r²SCAN+rVV10, PBEsol and RPBE put the static solution energy from O₂ gas from -0.01 to 0.45 eV, a spread of 657% of r²SCAN's value, and differ on its sign.", "log₁₀ of the solubility in this form": {"under O₂": {"100 °C": {"r²SCAN": -6.0, "r²SCAN+rVV10": -4.8, "PBEsol": -6.3, "RPBE": -11.1}, "400 °C": {"r²SCAN": -5.4, "r²SCAN+rVV10": -4.8, "PBEsol": -5.6, "RPBE": -8.3}, "800 °C": {"r²SCAN": -5.1, "r²SCAN+rVV10": -4.7, "PBEsol": -5.2, "RPBE": -6.9}}, "under H₂O and H₂": {"100 °C": {"r²SCAN": -34.3, "r²SCAN+rVV10": -33.1, "PBEsol": -36.6, "RPBE": -37.9}, "400 °C": {"r²SCAN": -20.0, "r²SCAN+rVV10": -19.3, "PBEsol": -21.3, "RPBE": -22.0}, "800 °C": {"r²SCAN": -13.2, "r²SCAN+rVV10": -12.8, "PBEsol": -14.0, "RPBE": -14.5}}}, "r²SCAN's lowest form": {"form": "The guest lies 1.6 Å from the nearest site, which is one of Si.", "guest's nearest atoms' distances, Å": {"Si": [1.75, 1.75], "Ni": [2.05, 2.05, 2.17, 2.17]}, "guest's Bader charge, e": -1.57, "guest's Bader volume, Å³": 9.0, "quanta of the guest's vibrations, meV": [22, 44, 73], "relaxation volume, Å³": 8.8, "strain energy of the fixed cell, eV": 0.05, "atoms around the guest (x y z from it, Å)": "Si -1.17 -0.94 -0.90; Si 1.17 0.94 0.90; Ni -0.24 -1.08 1.72; Ni 0.24 1.08 -1.72; Ni -1.88 0.98 0.49; Ni 1.88 -0.98 -0.49; Si -1.07 2.75 -0.79; Si 1.07 -2.75 0.79; Ni -0.23 2.73 1.45; Ni 0.23 -2.73 -1.45; Ni -2.25 0.90 -2.06; Ni 2.25 -0.90 2.06; Ni -1.61 -2.75 0.42; Ni 1.61 2.75 -0.42; Si -1.46 0.93 2.74; Si 1.46 -0.93 -2.74; Ni -0.81 -0.92 -3.10; Ni 0.81 0.92 3.10"}}, "at the Ni vacancy": {"site": "Ni has 2 kinds of site, and its lowest vacancy found is on the Wyckoff site 4c alone, and on another site 4c with the guest, so the binding energy includes that move.", "lone vacancy's formation energy, eV": {"r²SCAN": 1.18, "r²SCAN+rVV10": 1.23, "PBEsol": 1.28, "RPBE": 1.16}, "solution energy, with the making of the vacancy, eV": {"from O₂ gas": {"static": {"r²SCAN": 0.13, "r²SCAN+rVV10": 0.11, "PBEsol": 0.36, "RPBE": 0.53}, "with zero-point energies": {"r²SCAN": 0.16, "r²SCAN+rVV10": 0.14, "PBEsol": 0.39, "RPBE": 0.56}}, "from H₂O, leaving H₂": {"static": {"r²SCAN": 2.62, "r²SCAN+rVV10": 2.6, "PBEsol": 3.0, "RPBE": 2.9}, "with zero-point energies": {"r²SCAN": 2.39, "r²SCAN+rVV10": 2.37, "PBEsol": 2.77, "RPBE": 2.68}}}, "binding energy, eV": {"static": {"r²SCAN": 1.12, "r²SCAN+rVV10": 1.1, "PBEsol": 1.01, "RPBE": 1.08}, "with zero-point energies": {"r²SCAN": 1.12, "r²SCAN+rVV10": 1.1, "PBEsol": 1.01, "RPBE": 1.07}}, "agreement": "r²SCAN, r²SCAN+rVV10, PBEsol and RPBE put the static binding energy from 1.01 to 1.12 eV, a spread of 10% of r²SCAN's value.", "log₁₀ of the vacancies per host atom that would trap half of the guests": {"100 °C": {"r²SCAN": -15.8, "r²SCAN+rVV10": -15.6, "PBEsol": -14.3, "RPBE": -15.3}, "400 °C": {"r²SCAN": -9.1, "r²SCAN+rVV10": -9.0, "PBEsol": -8.3, "RPBE": -8.8}, "800 °C": {"r²SCAN": -6.0, "r²SCAN+rVV10": -5.9, "PBEsol": -5.4, "RPBE": -5.8}}, "in r²SCAN": {"form": "The guest lies 1.56 Å from the nearest site, which is one of Ni. Site with no atom of its own within 0.7 Å: Ni (1.6 Å from the guest).", "guest's nearest atoms' distances, Å": {"Si": [1.71, 1.72], "Ni": [2.06, 2.14]}, "guest's Bader charge, e": -1.58, "guest's Bader volume, Å³": 10.2, "quanta of the guest's vibrations, meV": [29, 34, 86], "relaxation volume, Å³": 4.0, "strain energy of the fixed cell, eV": 0.01, "atoms around the guest (x y z from it, Å)": "Si 1.03 -0.93 -1.00; Si -1.22 0.93 0.76; Ni 1.75 1.04 0.33; Ni -0.35 1.07 -1.82; Ni -1.95 -0.92 -0.64; Si -1.16 -2.69 0.64; Si 1.34 0.98 2.57; Ni 0.12 2.77 1.30; Si 0.95 2.80 -0.96; Ni -2.35 -0.88 1.88; Ni -0.33 -2.70 -1.57; Ni 1.53 -2.74 0.25; Ni 2.15 0.93 -2.21; Ni -0.94 0.98 2.96; Ni -1.69 2.76 -0.56; Ni 2.59 -0.89 1.92; Si -1.55 -0.89 -2.89; Ni 3.23 -0.89 -0.57; Ni 0.72 -0.88 -3.23"}}, "at the Si vacancy": {"lone vacancy's formation energy, eV": {"r²SCAN": 2.07, "r²SCAN+rVV10": 2.19, "PBEsol": 2.38, "RPBE": 1.83}, "solution energy, with the making of the vacancy, eV": {"from O₂ gas": {"static": {"r²SCAN": 1.39, "r²SCAN+rVV10": 1.42, "PBEsol": 1.74, "RPBE": 1.63}, "with zero-point energies": {"r²SCAN": 1.43, "r²SCAN+rVV10": 1.45, "PBEsol": 1.78, "RPBE": 1.67}}, "from H₂O, leaving H₂": {"static": {"r²SCAN": 3.88, "r²SCAN+rVV10": 3.9, "PBEsol": 4.38, "RPBE": 3.99}, "with zero-point energies": {"r²SCAN": 3.66, "r²SCAN+rVV10": 3.69, "PBEsol": 4.17, "RPBE": 3.79}}}, "binding energy, eV": {"static": {"r²SCAN": 0.75, "r²SCAN+rVV10": 0.76, "PBEsol": 0.72, "RPBE": 0.65}, "with zero-point energies": {"r²SCAN": 0.73, "r²SCAN+rVV10": 0.74, "PBEsol": 0.71, "RPBE": 0.63}}, "agreement": "r²SCAN, r²SCAN+rVV10, PBEsol and RPBE put the static binding energy from 0.65 to 0.76 eV, a spread of 15% of r²SCAN's value.", "log₁₀ of the vacancies per host atom that would trap half of the guests": {"100 °C": {"r²SCAN": -10.4, "r²SCAN+rVV10": -10.6, "PBEsol": -10.1, "RPBE": -9.1}, "400 °C": {"r²SCAN": -6.0, "r²SCAN+rVV10": -6.0, "PBEsol": -5.8, "RPBE": -5.2}, "800 °C": {"r²SCAN": -3.9, "r²SCAN+rVV10": -3.9, "PBEsol": -3.8, "RPBE": -3.4}}, "in r²SCAN": {"form": "The guest lies 1.54 Å from the nearest site, which is one of Si. Site with no atom of its own within 0.7 Å: Si (1.7 Å from the guest).", "guest's nearest atoms' distances, Å": {"Si": [1.7], "Ni": [1.96, 1.97, 1.99, 2.08]}, "guest's Bader charge, e": -1.35, "guest's Bader volume, Å³": 9.4, "quanta of the guest's vibrations, meV": [44, 57, 72], "relaxation volume, Å³": 1.9, "strain energy of the fixed cell, eV": 0.0, "atoms around the guest (x y z from it, Å)": "Si -1.13 -0.92 0.87; Ni -0.17 -0.94 -1.71; Ni 0.26 1.12 1.61; Ni 1.75 -0.87 0.38; Ni -1.73 1.03 -0.51; Si 1.06 -2.71 -0.82; Ni 0.24 -2.71 1.43; Si -0.98 2.83 0.72; Ni -2.23 0.96 2.03; Ni -1.59 -2.71 -0.46; Si 1.47 -0.86 2.67; Si -1.32 1.00 -2.75; Ni -0.20 2.84 -1.52; Ni 2.30 -0.93 -2.10; Ni 1.59 2.81 0.38; Ni -0.79 -0.87 3.08; Ni 0.94 1.00 -3.07; Ni -3.32 -0.87 0.37; Ni 3.30 0.98 -0.48"}}}, "run_times": ["a perfect crystal, relaxed in r²SCAN in VASP, 4 runs (1 to 12 atoms): 64 to 1,853 s each on 32 vCPUs (AMD EPYC, Intel Xeon).", "a perfect crystal, relaxed in PBEsol in VASP, 3 runs (1 to 12 atoms): 35 to 659 s each on 32 vCPUs (AMD EPYC, Intel Xeon).", "a perfect crystal, relaxed in RPBE in VASP, 3 runs (1 to 12 atoms): 33 to 1,436 s each on 32 vCPUs (AMD EPYC, Intel Xeon).", "a perfect crystal, relaxed in r²SCAN+rVV10 in VASP, 3 runs (1 to 12 atoms): 77 to 718 s each on 32 vCPUs (AMD EPYC, Intel Xeon).", "a reference gas, relaxed in r²SCAN in VASP, with its vibrations, 3 runs (2 to 3 atoms): 197 to 478 s each on 16 vCPUs (AMD EPYC).", "a reference gas, relaxed in PBEsol in VASP, with its vibrations, 3 runs (2 to 3 atoms): 195 to 297 s each on 16 vCPUs (AMD EPYC, Intel Xeon).", "a reference gas, relaxed in RPBE in VASP, with its vibrations, 3 runs (2 to 3 atoms): 90 to 297 s each on 16 vCPUs (AMD EPYC, Intel Xeon).", "a reference gas, relaxed in r²SCAN+rVV10 in VASP, with its vibrations, 3 runs (2 to 3 atoms): 550 to 1,077 s each on 16 vCPUs (AMD EPYC).", "single points in r²SCAN and r²SCAN+rVV10 in VASP, with Bader charges by critic2, and r²SCAN's levels on the fine mesh, 9 runs (95 to 97 atoms): 2,427 to 7,696 s each on 32 vCPUs (AMD EPYC, Intel Xeon).", "a PBEsol single point in VASP, on the coarse mesh, 9 runs (95 to 97 atoms): 372 to 691 s each on 16 vCPUs (AMD EPYC, Intel Xeon).", "a RPBE single point in VASP, on the coarse mesh, 9 runs (95 to 97 atoms): 390 to 708 s each on 16 vCPUs (AMD EPYC, Intel Xeon).", "a search for forms and paths with the learned potential PET-MAD-S 1.6, which only proposes structures (97 atoms): 1,026 s on 8 vCPUs (AMD EPYC).", "a search for forms and paths with the learned potential PET-OMAD-S 1.0, which only proposes structures (97 atoms): 661 s on 8 vCPUs (AMD EPYC).", "the choice of the next runs, with any further paths from the learned potential PET-MAD-S 1.6, 5 runs: 1 to 3 s each on 4 vCPUs (AMD EPYC, Intel Xeon).", "a r²SCAN single point in VASP, to screen a proposed structure, 62 runs (95 to 97 atoms): 391 to 1,928 s each on 16 vCPUs (AMD EPYC, Intel Xeon).", "a r²SCAN relaxation in VASP, with the guest's force constants, 5 runs (96 to 97 atoms): 1,815 to 2,363 s each on 32 vCPUs (AMD EPYC, Intel Xeon).", "a r²SCAN search for a saddle in VASP, with the guest's force constants and a descent to its ends, 3 runs (97 atoms): 2,882 to 6,553 s each on 32 vCPUs (AMD EPYC).", "PBEsol single points in VASP, with and without spin, 4 runs (96 to 97 atoms): 1,254 to 1,462 s each on 16 vCPUs (AMD EPYC, Intel Xeon).", "a search for single sites' forms with the learned potential PET-MAD-S 1.6, which only proposes structures, 2 runs (95 atoms): 333 to 685 s each on 4 vCPUs (AMD EPYC).", "a search for single sites' forms with the learned potential PET-OMat-S 1.0, which only proposes structures, 2 runs (95 atoms): 196 to 494 s each on 4 vCPUs (AMD EPYC).", "a r²SCAN relaxation in VASP, 4 runs (95 atoms): 581 to 1,068 s each on 32 vCPUs (AMD EPYC, Intel Xeon).", "a search for the guest's forms at a vacancy with the learned potential PET-MAD-S 1.6, which only proposes structures, 4 runs (96 atoms): 180 to 609 s each on 8 vCPUs (AMD EPYC).", "a search for the guest's forms at a vacancy with the learned potential PET-OMAD-S 1.0, which only proposes structures, 2 runs (96 atoms): 157 to 269 s each on 8 vCPUs (AMD EPYC)."]}